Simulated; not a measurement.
{"series": "Wet etching of Si(OH)₃–OSiH₃ by OH⁻", "what_changes": "the number of explicit waters", "about": "These values are gathered from the members' own records, and the series may have further members that aren't given here. A pair of members is compared in the methods that have both. The methods disagree on it if two put it in opposite orders, each by more than any stated margin, and it's otherwise too close to tell if one is within that margin. Signs are counted likewise. A percentage is null where the mean size is within the margin. Agreement between methods doesn't show that they're right.", "quantities": [{"quantity": "the free-energy barrier at 25 °C, in kJ/mol, as the largest rise from the separate reactants, their complex or an intermediate", "methods_and_checks": ["Each cluster is a free molecule, whose name gives the bond that breaks after a dash, or as atoms 1 and 2 of its SMILES, and one step's rate isn't a film's etch rate. The functionals' values are def2-TZVPD single points by PySCF 2.15.1, in SMD water unless another continuum is named, on B3LYP-D4's structures, which a learned potential proposed, and with B3LYP-D4's vibrations. Any CCSD(T) is Psi4 1.11's DLPNO, with MP2's correction to the basis limit and ωB97M-V's solvation. The separate reactants are the cluster alone, and the etchant with its waters, each at 1 mol/L but for water, which is pure. Every method's barrier is along the path whose top is the lowest found by ωB97M-V, though it may start from a minimum beside that path, and every method's highest free energy is on that same path, which needn't be the lowest by the other methods. These calculations missed their check against measurements. ωB97M-V's barriers are 13 kJ/mol (17%) off on average for molecules in water, and order 49 of 53 clearly different pairs rightly, but its differences are about as far off as the measured ones are large. Against films' etch rates it's 27 kJ/mol (30%) off for Si, Ge and their compounds, and 44 (54%) too low for metals' oxides. It orders only 24 of 35 clear pairs of films rightly, and wrongly makes nitride faster than silica in dilute HF, and Ge slower than Si in H₂O₂.", {"for": ["no further water molecules", "1 further water molecule"], "about": "The continuum alone hydrates a small ion too weakly, so with few waters the separate reactants lie too high, by tens of kJ/mol where there are none, and the levels above them are too low. The barrier can still be much higher, with so little water to carry a proton or hydrate the group that leaves."}, "Water's own path also runs in such a bath, so a barrier above water's doesn't mean that this etchant slows the step."], "members": [{"member": "no further water molecules", "note": "Associative.", "ωB97M-V": 52.8, "PBE0-D3(BJ)": 58.7, "r²SCAN-D4": 55.7, "LC-ωPBE-D3(BJ)": 57.8, "CCSD(T)": 56.8, "ωB97M-V in C-PCM": 48.6}, {"member": "1 further water molecule", "note": "Associative.", "ωB97M-V": 48.5, "PBE0-D3(BJ)": 53.8, "r²SCAN-D4": 49.4, "LC-ωPBE-D3(BJ)": 51.8, "CCSD(T)": 51.8, "ωB97M-V in C-PCM": 41.7}, {"member": "2 further water molecules", "note": "Associative.", "ωB97M-V": 49.3, "PBE0-D3(BJ)": 56.4, "r²SCAN-D4": 49.7, "LC-ωPBE-D3(BJ)": 53.6, "CCSD(T)": 52.9, "ωB97M-V in C-PCM": 44.2}, {"member": "3 further water molecules", "note": "Associative.", "ωB97M-V": 55.4, "PBE0-D3(BJ)": 64.0, "LC-ωPBE-D3(BJ)": 59.8, "ωB97M-V in C-PCM": 52.2}, {"member": "4 further water molecules", "note": "Associative.", "ωB97M-V": 61.2, "PBE0-D3(BJ)": 69.9, "r²SCAN-D4": 63.6, "LC-ωPBE-D3(BJ)": 67.3, "ωB97M-V in C-PCM": 58.2}, {"member": "6 further water molecules", "note": "Associative.", "ωB97M-V": 55.9, "PBE0-D3(BJ)": 60.1, "r²SCAN-D4": 56.2, "LC-ωPBE-D3(BJ)": 60.1, "ωB97M-V in C-PCM": 56.1}]}, {"quantity": "the path's highest free energy above the separate reactants at 25 °C, in kJ/mol", "methods_and_checks": ["Each cluster is a free molecule, whose name gives the bond that breaks after a dash, or as atoms 1 and 2 of its SMILES, and one step's rate isn't a film's etch rate. The functionals' values are def2-TZVPD single points by PySCF 2.15.1, in SMD water unless another continuum is named, on B3LYP-D4's structures, which a learned potential proposed, and with B3LYP-D4's vibrations. Any CCSD(T) is Psi4 1.11's DLPNO, with MP2's correction to the basis limit and ωB97M-V's solvation. The separate reactants are the cluster alone, and the etchant with its waters, each at 1 mol/L but for water, which is pure. Every method's barrier is along the path whose top is the lowest found by ωB97M-V, though it may start from a minimum beside that path, and every method's highest free energy is on that same path, which needn't be the lowest by the other methods. These calculations missed their check against measurements. ωB97M-V's barriers are 13 kJ/mol (17%) off on average for molecules in water, and order 49 of 53 clearly different pairs rightly, but its differences are about as far off as the measured ones are large. Against films' etch rates it's 27 kJ/mol (30%) off for Si, Ge and their compounds, and 44 (54%) too low for metals' oxides. It orders only 24 of 35 clear pairs of films rightly, and wrongly makes nitride faster than silica in dilute HF, and Ge slower than Si in H₂O₂.", {"for": ["no further water molecules", "1 further water molecule"], "about": "The continuum alone hydrates a small ion too weakly, so with few waters the separate reactants lie too high, by tens of kJ/mol where there are none, and the levels above them are too low. The barrier can still be much higher, with so little water to carry a proton or hydrate the group that leaves."}, "Water's own path also runs in such a bath, so a barrier above water's doesn't mean that this etchant slows the step."], "members": [{"member": "no further water molecules", "ωB97M-V": 0.4, "PBE0-D3(BJ)": 2.6, "r²SCAN-D4": -4.0, "LC-ωPBE-D3(BJ)": 7.1, "CCSD(T)": 4.1, "ωB97M-V in C-PCM": -22.9}, {"member": "1 further water molecule", "ωB97M-V": 17.6, "PBE0-D3(BJ)": 20.5, "r²SCAN-D4": 13.1, "LC-ωPBE-D3(BJ)": 24.7, "CCSD(T)": 21.1, "ωB97M-V in C-PCM": 0.2}, {"member": "2 further water molecules", "ωB97M-V": 23.9, "PBE0-D3(BJ)": 28.9, "r²SCAN-D4": 21.1, "LC-ωPBE-D3(BJ)": 31.2, "CCSD(T)": 27.7, "ωB97M-V in C-PCM": 14.4}, {"member": "3 further water molecules", "ωB97M-V": 37.4, "PBE0-D3(BJ)": 42.7, "LC-ωPBE-D3(BJ)": 46.1, "CCSD(T)": 41.6, "ωB97M-V in C-PCM": 31.7}, {"member": "4 further water molecules", "ωB97M-V": 45.5, "PBE0-D3(BJ)": 48.6, "r²SCAN-D4": 42.9, "LC-ωPBE-D3(BJ)": 53.6, "ωB97M-V in C-PCM": 38.3}, {"member": "6 further water molecules", "ωB97M-V": 43.0, "PBE0-D3(BJ)": 44.5, "r²SCAN-D4": 38.1, "LC-ωPBE-D3(BJ)": 52.9, "ωB97M-V in C-PCM": 37.7}]}]}